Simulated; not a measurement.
{"material": "Pnma Sb₂Se₃(100) on R3c BiFeO₃(11-20)", "family": "junctions of semiconductors and insulators", "design": {"substrate": "BiFeO3", "film": "Sb2Se3", "fit": 1}, "method": "One abrupt interface between two stoichiometric slabs in vacuum, at 0 K, with the film strained to the substrate. Indices are on the axes of each space group's standard setting. Each crystal was relaxed beforehand in r²SCAN+rVV10 in VASP. The learned potential PET-MAD ranked its faces and endings, and with D3 chose the arrangement, and but for magnetic metals and some other magnets set the film's thinning and inner displacements and each slab's far face, which DFT holds as they are. r²SCAN+rVV10 in our DFT code (PAW, 480 eV, dipole correction) relaxed up to 6 Å on each side of the interface, and the same atoms of each slab alone, for up to three pairs of endings. The values are those of the pair with the highest work of separation less the cost of its two cuts, which is the potential's less what the bare slabs gain in DFT. Band edges are those of the unstrained bulk crystals in HSE06, plus any spin–orbit shift from r²SCAN in VASP, lined up by the atoms' potentials in each slab's middle, and followed to the interface along any field there.", "check_against_measurements": {"summary": "The valence offsets were compared with published measurements on 103 pairs, whatever face was measured, and the conduction offsets on 40, many of them derived from measured gaps. They were 0.91 and 0.93 eV off (root mean square). Half of the valence offsets were within 0.38 eV, but 19 missed by over 1 eV, and the worst by 3.9 eV. Sorted afterwards, those with a face that is said to be made neutral by a partly filled plane, or with a warning of a field, did no better than predicting no change, and those with a gap of over 6 eV were about 1.2 eV off. The work and the dipole are unchecked. About a fifth of the library was added after this comparison: most of its magnets, ordered alloys and semimetals, every crystal of over 24 atoms, and those with Pr, Nd or a noble gas.", "properties": {"valence offset": {"bar": "missed, with a mean error in a change of 0.92 eV, against a bar of 0.35 and 1.76 for predicting no change", "least_change_taken_as_resolved": "0.95 eV"}, "conduction offset": {"bar": "missed, with a mean error in a change of 0.70 eV, against a bar of 0.35 and 1.42 for predicting no change", "least_change_taken_as_resolved": "0.95 eV"}}}, "known_limit": "Our DFT code often warns that a k-mesh, which is shifted off Γ, lacks the crystal's symmetry. For 107 bulk crystals with that warning, the HSE06 gaps were within 0.1 eV of VASP's. Its effect on the slabs is untested.", "warnings": ["HSE06 can miss a magnet's gap by over 1 eV. It makes those of iron(III)'s and chromium(III)'s oxides too wide, and those of manganese(II)'s compounds too narrow.", "Nothing tests how far the two crystals would react in time, or whether this interface could be grown. Other faces, endings or oxygen contents can give very different values."], "caution": "Some of these results are doubtful; see the notes after them.", "substrate": {"formula": "BiFeO3", "space_group": "R3c", "lattice_lengths_A": [5.558, 5.558, 13.717], "face": "(11-20)", "cells_in_the_ending": 1, "outer_planes_before_relaxing": "O, O at 0.4 Å, O at 1.1 Å, Bi₂Fe₂ at 1.5 Å (the cut goes through a plane of O₃, and leaves it partly filled, with O)", "on_the_relaxed_bare_face": "each element's outermost atom lies at a depth of 0.0 Å for O, 1.1 Å for Bi and 1.5 Å for Fe", "space_group_note": "The group is that without the spins. The cell was relaxed in a magnetic order of lower symmetry.", "hse06_gap_eV": 3.38, "r2scan_rvv10_gap_without_spin_orbit_coupling_eV": 1.89, "spin_orbit_coupling_included": false, "bare_ionisation_energy_eV": 7.32, "bare_electron_affinity_eV": 3.94}, "film": {"formula": "Sb2Se3", "space_group": "Pnma", "lattice_lengths_A": [11.993, 3.991, 11.636], "face": "(100)", "cells_in_the_ending": 1, "outer_planes_before_relaxing": "Se, SbSe at 0.9 Å, SbSe at 2.0 Å, SbSe at 3.0 Å", "on_the_relaxed_bare_face": "each element's outermost atom lies at a depth of 0.0 Å for Se and 0.9 Å for Sb", "note": "The lattice lengths are the unstrained crystal's, and the bare levels the strained film's.", "hse06_gap_eV": 1.34, "r2scan_rvv10_gap_without_spin_orbit_coupling_eV": 1.12, "spin_orbit_coupling_included": true, "bare_ionisation_energy_eV": 5.47, "bare_electron_affinity_eV": 4.13}, "fit": "2 cells of Sb₂Se₃(100) on 2 of BiFeO₃(11-20), with [010] along [2-201], in 88.0 Å² and 220 atoms; the film is strained by −1.2% and −4.0% in the plane and +3.3% along its normal", "values": {"valence_offset_eV": 1.5, "conduction_offset_eV": -0.54, "work_of_separation_J_per_m2": 0.55, "shortest_distance_across_A": 2.15, "interface_dipole_eV": -0.35, "alignment": "straddling (type I), with the lower conduction edge in Sb₂Se₃ and the higher valence edge in Sb₂Se₃"}, "standard_errors": {}, "definitions": {"valence_offset_eV": "The film's valence edge less the substrate's.", "conduction_offset_eV": "The film's conduction edge less the substrate's.", "work_of_separation_J_per_m2": "The energy to part the interface into two relaxed slabs, with the film still strained.", "shortest_distance_across_A": "The shortest distance between an atom of the substrate and one of the film.", "interface_dipole_eV": "How far joining raises the film's levels against the substrate's, from where a common vacuum level puts them."}, "search": ["the learned potential PET-MAD, with D3's dispersion, relaxed 48 placings of 3 pairs of endings, and has a work of separation of 0.53 J/m² for this one", "BiFeO₃ ends, before relaxing and in one cell of its face, in O, O at 0.4 Å, O at 1.1 Å, Bi₂Fe₂ at 1.5 Å (the cut goes through a plane of O₃, and leaves it partly filled, with O)", "Sb₂Se₃ ends, before relaxing and in one cell of its face, in Se, SbSe at 0.9 Å, SbSe at 2.0 Å, SbSe at 3.0 Å", "the potential has no spin, and was given Ga in place of Fe"], "other_endings": ["in the same DFT with BiFeO₃ ending in O, O at 0.4 Å, O at 1.3 Å, Bi₂Fe₂ at 1.7 Å (the cut goes through a plane of O₂, and leaves it partly filled, with O), which ranks 0.08 J/m² behind: valence offset +1.95 eV, conduction offset −0.09 eV, dipole +0.06 eV and work of separation 0.44 J/m², with a bare ionisation energy of 7.37 eV for BiFeO₃ and Sb–O nearest across (its joined cell's furthest atom, of Bi, moved 1.32 Å; less sure, for a rearranged joined cell, a rearranged bare slab and an unsettled relaxation)", "in the same DFT with BiFeO₃ ending in O₂, O at 0.9 Å, Bi₂Fe₂ at 1.3 Å, O at 1.7 Å (the cut goes through a plane of O₃, and leaves it partly filled, with O₂), which ranks 0.15 J/m² behind: valence offset +1.57 eV, conduction offset −0.47 eV, dipole +0.20 eV and work of separation 0.33 J/m², with a bare ionisation energy of 6.84 eV for BiFeO₃ and Sb–O nearest across (its joined cell's furthest atom, of O, moved 2.09 Å; less sure, for a rearranged joined cell and a rearranged bare slab)"], "bonding": "shortest distance across 2.15 Å (Sb–O, the film's atom first); contacts within 1.17 times their covalent radii and 0.7 Å of both atoms' shortest: Sb–O 1.1 per nm² at 2.15 Å, Se–Fe 2.3 per nm² at 2.60–2.80 Å", "magnetism": ["bulk BiFeO₃ is antiferromagnetic, with 4.0 µB on Fe, which came lowest from 6 collinear starts in VASP's r²SCAN before it was relaxed, by 89 meV for each magnetic atom; longer and non-collinear orders weren't tried, and the real crystal's may differ", "in our DFT code's spheres, which differ from VASP's, its magnetic atoms nearest the interface have 3.5 to 3.7 µB on Fe, against 3.5 to 3.7 µB on Fe at the bare face; inside the slab they have 3.7 µB on Fe", "BiFeO₃'s cells are counted as magnetic ones, and its slab's moments needn't cancel", "BiFeO₃'s edges leave out spin–orbit coupling", "with spins started as in the bulk, the joined cell has 0.0 µB, and its parts 0.0"], "moments_of_the_structures_atoms_bohr_magnetons": [-0.18, 0.09, -0.06, 0.0, -0.0, 3.6, -3.5, 0.11, -0.01, 0.07, 0.03, -0.06, -0.07, -0.0, 0.0, 3.69, -3.69, 0.06, 0.05, 0.06, -0.08, -0.06, -0.06, -0.0, 0.0, 3.73, -3.74, 0.07, 0.07, 0.07, -0.06, -0.06, -0.06, -0.0, 0.0, 3.74, -3.74, 0.06, 0.06, 0.06, -0.06, -0.07, -0.06, -0.0, 0.0, 3.72, -3.73, 0.06, 0.06, 0.08, -0.05, -0.04, -0.05, -0.0, 0.0, 3.71, -3.68, 0.08, 0.07, -0.03, -0.08, -0.0, -0.09, 0.0, -0.0, 3.5, -3.63, 0.06, -0.1, 0.18, -0.18, 0.09, -0.06, 0.0, -0.0, 3.6, -3.5, 0.11, -0.01, 0.07, 0.03, -0.06, -0.07, -0.0, 0.0, 3.69, -3.69, 0.06, 0.05, 0.06, -0.08, -0.06, -0.06, -0.0, 0.0, 3.73, -3.74, 0.07, 0.07, 0.07, -0.06, -0.06, -0.06, -0.0, 0.0, 3.74, -3.74, 0.06, 0.07, 0.06, -0.07, -0.07, -0.07, -0.0, 0.0, 3.74, -3.74, 0.06, 0.07, 0.08, -0.06, -0.06, -0.05, -0.0, 0.0, 3.7, -3.69, 0.07, 0.03, 0.03, -0.05, -0.01, -0.07, -0.0, -0.0, 3.68, -3.71, 0.06, -0.07, 0.07, 0.0, -0.0, -0.0, 0.0, -0.0, -0.0, 0.0, 0.0, 0.0, -0.0, -0.0, -0.0, -0.0, 0.0, 0.0, -0.0, 0.0, 0.0, 0.0, -0.0, 0.0, 0.0, -0.0, 0.0, 0.0, -0.0, 0.0, 0.0, 0.0, 0.0, -0.0, 0.0, 0.01, 0.01, 0.0, 0.0, -0.0, -0.0, 0.0, 0.03, 0.0, 0.0, 0.0, 0.0, -0.0, -0.0, -0.0, -0.0, 0.0, 0.0, 0.0, -0.0, 0.0, 0.0, 0.0, 0.0, 0.0, 0.0, 0.0, 0.0, 0.0, -0.0, 0.0, 0.0, 0.0, 0.0, -0.0, 0.0, 0.0, 0.0, -0.0, -0.0, -0.01, 0.0, -0.0, 0.0, 0.0, -0.0, -0.0, -0.06], "structure": {"cell_A": [[0.056, 7.88, 0.0], [-11.172, 0.0, 0.0], [0.0, 0.0, 57.6]], "symbols": "O O O Bi Bi Fe Fe O O O O O O Bi Bi Fe Fe O O O O O O Bi Bi Fe Fe O O O O O O Bi Bi Fe Fe O O O O O O Bi Bi Fe Fe O O O O O O Bi Bi Fe Fe O O O O O O Bi Bi Fe Fe O O O O O O Bi Bi Fe Fe O O O O O O Bi Bi Fe Fe O O O O O O Bi Bi Fe Fe O O O O O O Bi Bi Fe Fe O O O O O O Bi Bi Fe Fe O O O O O O Bi Bi Fe Fe O O O O O O Bi Bi Fe Fe O O O Se Sb Se Se Sb Sb Se Se Sb Se Se Sb Se Se Sb Sb Se Se Sb Se Se Sb Se Se Sb Sb Se Se Sb Se Se Sb Se Se Sb Sb Se Se Sb Se Se Sb Se Se Sb Sb Se Se Sb Se Se Sb Se Se Sb Sb Se Se Sb Se Se Sb Se Se Sb Sb Se Se Sb Se Se Sb Se Se Sb Sb Se Se Sb Se", "substrate_atoms": 140, "positions_from_the_learned_potential_A": [[-4.35, 6.65, 6.6], [-3.63, 2.04, 6.96], [-5.03, 4.12, 7.61], [-2.78, 3.88, 7.86], [-3.08, 0.03, 7.6], [-5.14, 2.3, 8.22], [-5.11, 5.92, 8.1], [-4.99, 0.46, 8.53], [-3.45, 5.9, 9.1], [-1.13, 2.7, 9.2], [-3.77, 2.82, 9.53], [-0.68, 6.09, 9.54], [-2.21, 0.31, 10.36], [-5.58, 0.08, 10.75], [-5.56, 4.1, 10.83], [-2.46, 6.19, 10.69], [-2.42, 2.2, 10.73], [-2.15, 4.31, 11.14], [-0.7, 2.17, 11.85], [-3.83, 6.55, 12.01], [-1.04, 6.59, 12.21], [-3.48, 2.11, 12.36], [-4.98, 4.24, 13.1], [-2.73, 3.97, 13.48], [-2.75, 0.03, 13.48], [-5.25, 2.19, 13.48], [-5.22, 6.13, 13.48], [-5.0, 0.3, 13.87], [-3.45, 6.05, 14.61], [-1.07, 2.65, 14.75], [-3.86, 2.65, 14.99], [-0.66, 6.05, 15.14], [-2.21, 0.3, 15.88], [-5.55, 0.03, 16.26], [-5.52, 3.97, 16.26], [-2.43, 6.13, 16.26], [-2.46, 2.19, 16.26], [-2.18, 4.24, 16.64], [-0.68, 2.11, 17.39], [-3.83, 6.59, 17.53], [-1.04, 6.59, 17.77], [-3.48, 2.11, 17.92], [-4.98, 4.24, 18.66], [-2.73, 3.97, 19.04], [-2.75, 0.03, 19.04], [-5.25, 2.19, 19.04], [-5.22, 6.13, 19.04], [-5.0, 0.3, 19.42], [-3.45, 6.05, 20.16], [-1.03, 2.59, 20.35], [-3.85, 2.59, 20.54], [-0.66, 6.09, 20.7], [-2.16, 0.33, 21.43], [-5.55, 0.12, 21.65], [-5.5, 3.98, 21.74], [-2.36, 6.12, 21.79], [-2.45, 2.22, 21.86], [-2.17, 4.23, 22.16], [-0.65, 2.14, 23.06], [-3.71, 6.69, 22.98], [-0.99, 6.62, 23.39], [-3.47, 1.97, 23.43], [-5.02, 4.33, 23.94], [-3.1, 3.88, 24.96], [-2.73, 7.71, 24.74], [-5.15, 1.89, 24.35], [-5.11, 6.18, 24.23], [-5.14, 0.11, 24.84], [-3.73, 5.94, 25.54], [-4.52, 2.63, 25.88], [-9.94, 6.65, 6.6], [-9.22, 2.04, 6.96], [-10.62, 4.12, 7.61], [-8.37, 3.88, 7.86], [-8.66, 0.03, 7.6], [-10.72, 2.3, 8.22], [-10.7, 5.92, 8.1], [-10.58, 0.46, 8.53], [-9.04, 5.9, 9.1], [-6.71, 2.7, 9.2], [-9.35, 2.82, 9.53], [-6.27, 6.09, 9.54], [-7.8, 0.31, 10.36], [-11.17, 0.08, 10.75], [0.03, 4.1, 10.83], [-8.04, 6.19, 10.69], [-8.01, 2.2, 10.73], [-7.74, 4.31, 11.14], [-6.29, 2.17, 11.85], [-9.42, 6.55, 12.01], [-6.62, 6.59, 12.21], [-9.06, 2.11, 12.36], [-10.56, 4.24, 13.1], [-8.31, 3.97, 13.48], [-8.34, 0.03, 13.48], [-10.84, 2.19, 13.48], [-10.81, 6.13, 13.48], [-10.59, 0.3, 13.87], [-9.03, 6.05, 14.61], [-6.65, 2.65, 14.75], [-9.44, 2.65, 14.99], [-6.24, 6.05, 15.14], [-7.8, 0.3, 15.88], [-11.13, 0.03, 16.26], [-11.11, 3.97, 16.26], [-8.02, 6.13, 16.26], [-8.05, 2.19, 16.26], [-7.77, 4.24, 16.64], [-6.27, 2.11, 17.39], [-9.42, 6.59, 17.53], [-6.62, 6.59, 17.77], [-9.06, 2.11, 17.92], [-10.56, 4.24, 18.66], [-8.31, 3.97, 19.04], [-8.34, 0.03, 19.04], [-10.84, 2.19, 19.04], [-10.81, 6.13, 19.04], [-10.59, 0.3, 19.42], [-9.03, 6.05, 20.16], [-6.65, 2.54, 20.31], [-9.44, 2.61, 20.51], [-6.26, 6.1, 20.66], [-7.77, 0.31, 21.43], [-11.15, 0.13, 21.78], [-11.13, 3.97, 21.81], [-8.0, 6.14, 21.76], [-8.06, 2.2, 21.77], [-7.8, 4.24, 22.13], [-6.31, 2.15, 22.92], [-9.35, 6.7, 23.03], [-6.71, 6.52, 23.28], [-9.0, 2.04, 23.41], [-10.41, 4.27, 24.12], [-8.24, 4.04, 24.53], [-8.18, 7.82, 24.54], [-10.62, 2.17, 24.54], [-10.67, 6.16, 24.52], [-10.45, 0.29, 25.02], [-8.93, 5.98, 25.51], [-9.34, 2.74, 25.95], [-6.43, 4.1, 51.0], [-4.79, 2.12, 50.05], [-9.5, 2.13, 50.12], [-2.75, 4.08, 48.8], [-8.2, 4.09, 48.86], [-0.65, 2.11, 47.86], [-5.83, 2.13, 47.68], [-10.34, 4.07, 46.72], [-3.91, 4.08, 46.48], [-2.12, 2.1, 45.63], [-7.7, 4.07, 44.64], [-9.48, 2.1, 43.83], [-4.86, 2.09, 43.64], [-0.21, 4.09, 42.64], [-6.19, 4.07, 42.41], [-2.44, 2.1, 41.68], [-8.42, 2.09, 41.45], [-3.78, 4.09, 40.45], [-10.31, 4.08, 40.25], [-0.93, 2.1, 39.45], [-6.49, 4.07, 38.43], [-4.73, 2.11, 37.63], [-9.36, 2.11, 37.43], [-2.8, 4.06, 36.43], [-8.0, 4.07, 36.19], [-0.61, 2.1, 35.48], [-5.79, 2.12, 35.24], [-10.41, 4.06, 34.25], [-3.88, 4.07, 34.04], [-2.12, 2.1, 33.24], [-7.8, 4.11, 32.24], [-9.73, 2.16, 31.32], [-4.84, 2.14, 31.23], [-0.21, 4.11, 30.21], [-6.43, 4.09, 30.03], [-2.79, 2.17, 29.41], [-8.38, 2.16, 29.04], [-3.83, 4.21, 28.07], [-10.14, 3.87, 27.64], [-0.94, 2.19, 26.93], [-6.45, 0.16, 51.0], [-4.76, 6.06, 50.05], [-9.47, 6.07, 50.12], [-2.78, 0.14, 48.8], [-8.23, 0.15, 48.86], [-0.62, 6.05, 47.86], [-5.8, 6.07, 47.68], [-10.37, 0.13, 46.72], [-3.94, 0.14, 46.48], [-2.09, 6.04, 45.63], [-7.72, 0.13, 44.64], [-9.45, 6.04, 43.83], [-4.83, 6.03, 43.64], [-0.24, 0.15, 42.64], [-6.22, 0.13, 42.41], [-2.41, 6.04, 41.68], [-8.39, 6.03, 41.45], [-3.81, 0.15, 40.45], [-10.34, 0.14, 40.25], [-0.9, 6.04, 39.45], [-6.52, 0.13, 38.43], [-4.7, 6.05, 37.63], [-9.33, 6.05, 37.43], [-2.83, 0.12, 36.43], [-8.03, 0.12, 36.19], [-0.58, 6.04, 35.48], [-5.76, 6.06, 35.24], [-10.44, 0.12, 34.25], [-3.91, 0.13, 34.04], [-2.09, 6.04, 33.24], [-7.8, 0.17, 32.24], [-9.64, 6.09, 31.26], [-4.81, 6.1, 31.22], [-0.19, 0.2, 30.05], [-6.39, 0.14, 30.07], [-2.75, 6.15, 29.44], [-8.28, 6.1, 29.01], [-3.86, 0.22, 27.97], [-10.44, 0.13, 27.46], [-0.81, 6.05, 26.77]], "relaxed_positions_A": [[-4.35, 6.65, 6.6], [-3.63, 2.04, 6.96], [-5.03, 4.12, 7.61], [-2.78, 3.88, 7.86], [-3.08, 0.03, 7.6], [-5.14, 2.3, 8.22], [-5.11, 5.92, 8.1], [-4.99, 0.46, 8.53], [-3.45, 5.9, 9.1], [-1.13, 2.7, 9.2], [-3.77, 2.82, 9.53], [-0.68, 6.09, 9.54], [-2.21, 0.31, 10.36], [-5.58, 0.08, 10.75], [-5.56, 4.1, 10.83], [-2.46, 6.19, 10.69], [-2.42, 2.2, 10.73], [-2.15, 4.31, 11.14], [-0.7, 2.17, 11.85], [-3.83, 6.55, 12.01], [-1.04, 6.59, 12.21], [-3.48, 2.11, 12.36], [-4.98, 4.24, 13.1], [-2.73, 3.97, 13.48], [-2.75, 0.03, 13.48], [-5.25, 2.19, 13.48], [-5.22, 6.13, 13.48], [-5.0, 0.3, 13.87], [-3.45, 6.05, 14.61], [-1.07, 2.65, 14.75], [-3.86, 2.65, 14.99], [-0.66, 6.05, 15.14], [-2.21, 0.3, 15.88], [-5.55, 0.03, 16.26], [-5.52, 3.97, 16.26], [-2.43, 6.13, 16.26], [-2.46, 2.19, 16.26], [-2.18, 4.24, 16.64], [-0.68, 2.11, 17.39], [-3.83, 6.59, 17.53], [-1.04, 6.59, 17.77], [-3.48, 2.11, 17.92], [-4.98, 4.24, 18.66], [-2.73, 3.97, 19.04], [-2.75, 0.03, 19.04], [-5.25, 2.19, 19.04], [-5.22, 6.13, 19.04], [-5.0, 0.3, 19.42], [-3.45, 6.05, 20.16], [-1.05, 2.63, 20.34], [-3.85, 2.63, 20.56], [-0.64, 6.06, 20.73], [-2.18, 0.32, 21.39], [-5.56, 0.1, 21.68], [-5.53, 3.96, 21.77], [-2.39, 6.12, 21.82], [-2.47, 2.21, 21.9], [-2.18, 4.25, 22.22], [-0.66, 2.12, 23.05], [-3.77, 6.7, 23.01], [-1.04, 6.67, 23.42], [-3.49, 1.89, 23.45], [-5.0, 4.28, 23.99], [-3.05, 3.9, 24.97], [-2.7, 7.72, 24.8], [-5.15, 1.92, 24.42], [-5.13, 6.19, 24.31], [-5.18, 0.13, 24.91], [-3.67, 5.92, 25.56], [-4.39, 2.61, 25.94], [-9.94, 6.65, 6.6], [-9.22, 2.04, 6.96], [-10.62, 4.12, 7.61], [-8.37, 3.88, 7.86], [-8.66, 0.03, 7.6], [-10.72, 2.3, 8.22], [-10.7, 5.92, 8.1], [-10.58, 0.46, 8.53], [-9.04, 5.9, 9.1], [-6.71, 2.7, 9.2], [-9.35, 2.82, 9.53], [-6.27, 6.09, 9.54], [-7.8, 0.31, 10.36], [-11.17, 0.08, 10.75], [0.03, 4.1, 10.83], [-8.04, 6.19, 10.69], [-8.01, 2.2, 10.73], [-7.74, 4.31, 11.14], [-6.29, 2.17, 11.85], [-9.42, 6.55, 12.01], [-6.62, 6.59, 12.21], [-9.06, 2.11, 12.36], [-10.56, 4.24, 13.1], [-8.31, 3.97, 13.48], [-8.34, 0.03, 13.48], [-10.84, 2.19, 13.48], [-10.81, 6.13, 13.48], [-10.59, 0.3, 13.87], [-9.03, 6.05, 14.61], [-6.65, 2.65, 14.75], [-9.44, 2.65, 14.99], [-6.24, 6.05, 15.14], [-7.8, 0.3, 15.88], [-11.13, 0.03, 16.26], [-11.11, 3.97, 16.26], [-8.02, 6.13, 16.26], [-8.05, 2.19, 16.26], [-7.77, 4.24, 16.64], [-6.27, 2.11, 17.39], [-9.42, 6.59, 17.53], [-6.62, 6.59, 17.77], [-9.06, 2.11, 17.92], [-10.56, 4.24, 18.66], [-8.31, 3.97, 19.04], [-8.34, 0.03, 19.04], [-10.84, 2.19, 19.04], [-10.81, 6.13, 19.04], [-10.59, 0.3, 19.42], [-9.03, 6.05, 20.16], [-6.67, 2.6, 20.27], [-9.45, 2.65, 20.53], [-6.25, 6.08, 20.68], [-7.77, 0.31, 21.37], [-11.17, 0.11, 21.8], [-11.15, 3.96, 21.84], [-8.02, 6.14, 21.78], [-8.07, 2.2, 21.8], [-7.81, 4.25, 22.16], [-6.3, 2.11, 22.89], [-9.38, 6.73, 23.06], [-6.72, 6.56, 23.3], [-9.04, 1.98, 23.43], [-10.41, 4.28, 24.14], [-8.24, 4.08, 24.59], [-8.18, 7.84, 24.57], [-10.63, 2.16, 24.58], [-10.7, 6.18, 24.56], [-10.44, 0.29, 25.05], [-8.85, 5.98, 25.54], [-9.27, 2.79, 26.01], [-6.38, 4.1, 51.01], [-4.75, 2.12, 50.06], [-9.46, 2.13, 50.13], [-2.71, 4.08, 48.82], [-8.16, 4.09, 48.87], [-0.61, 2.11, 47.87], [-5.79, 2.13, 47.69], [-10.3, 4.07, 46.73], [-3.87, 4.09, 46.49], [-2.07, 2.11, 45.64], [-7.66, 4.07, 44.65], [-9.44, 2.1, 43.85], [-4.82, 2.09, 43.65], [-0.17, 4.09, 42.65], [-6.15, 4.07, 42.42], [-2.4, 2.1, 41.69], [-8.38, 2.09, 41.46], [-3.74, 4.09, 40.46], [-10.27, 4.08, 40.26], [-0.89, 2.1, 39.46], [-6.45, 4.07, 38.44], [-4.69, 2.11, 37.64], [-9.32, 2.11, 37.44], [-2.76, 4.06, 36.44], [-7.96, 4.07, 36.2], [-0.57, 2.1, 35.49], [-5.75, 2.12, 35.25], [-10.37, 4.06, 34.26], [-3.84, 4.07, 34.06], [-2.07, 2.11, 33.25], [-7.78, 4.11, 32.25], [-9.73, 2.18, 31.38], [-4.82, 2.15, 31.25], [-0.2, 4.13, 30.24], [-6.41, 4.1, 30.06], [-2.79, 2.18, 29.43], [-8.4, 2.16, 29.09], [-3.81, 4.23, 28.08], [-10.12, 3.86, 27.68], [-0.93, 2.18, 26.95], [-6.41, 0.16, 51.01], [-4.72, 6.06, 50.06], [-9.43, 6.07, 50.13], [-2.74, 0.14, 48.82], [-8.19, 0.15, 48.87], [-0.58, 6.05, 47.87], [-5.76, 6.07, 47.69], [-10.32, 0.13, 46.73], [-3.9, 0.15, 46.49], [-2.05, 6.05, 45.64], [-7.68, 0.13, 44.65], [-9.41, 6.04, 43.85], [-4.79, 6.03, 43.65], [-0.2, 0.15, 42.65], [-6.18, 0.13, 42.42], [-2.37, 6.04, 41.69], [-8.35, 6.03, 41.46], [-3.77, 0.15, 40.46], [-10.3, 0.14, 40.26], [-0.86, 6.04, 39.46], [-6.48, 0.13, 38.44], [-4.66, 6.05, 37.64], [-9.29, 6.05, 37.44], [-2.79, 0.12, 36.44], [-7.99, 0.13, 36.2], [-0.54, 6.04, 35.49], [-5.72, 6.06, 35.25], [-10.4, 0.12, 34.26], [-3.87, 0.13, 34.06], [-2.05, 6.05, 33.25], [-7.78, 0.19, 32.26], [-9.66, 6.08, 31.32], [-4.82, 6.1, 31.26], [-0.18, 0.2, 30.09], [-6.4, 0.13, 30.1], [-2.75, 6.17, 29.47], [-8.29, 6.11, 29.06], [-3.87, 0.23, 27.98], [-10.43, 0.12, 27.55], [-0.81, 6.08, 26.81]], "largest_force_eV_per_A": 0.069}, "notes_on_the_results": {"warnings": ["BiFeO₃'s bare levels, and so the dipole, are those of its partly filled plane, and may be far from a real surface's. So may the line-up, where the crystals hardly bond."]}, "run_times": ["structure search with the learned potential PET-MAD and D3 (220 atoms): 762 s on 16 vCPUs (AMD EPYC).", "r²SCAN+rVV10 potentials and edges of a bulk crystal in our DFT code, 2 runs (10 to 20 atoms): 27 to 40 s each on 16 vCPUs (AMD EPYC).", "HSE06 band edges of a bulk crystal in our DFT code, 2 runs (10 to 20 atoms): 28 to 43 s each on 16 vCPUs (AMD EPYC).", "r²SCAN+rVV10 relaxation of a slab in our DFT code, 8 runs (80 to 220 atoms): 112 to 3,839 s each on 16 vCPUs (AMD EPYC, Intel Xeon).", "r²SCAN+rVV10 single point of a slab in our DFT code, 3 runs (220 atoms): 739 to 1,325 s each on 60 vCPUs (Intel Xeon).", "r²SCAN+rVV10 single point of a slab in our DFT code, 4 runs (80 to 140 atoms): 79 to 359 s each on 16 vCPUs (AMD EPYC, Intel Xeon).", "r²SCAN+rVV10 relaxation of a slab in our DFT code (220 atoms): 1,695 s on 60 vCPUs (Intel Xeon).", "r²SCAN+rVV10 relaxation of a slab in our DFT code, with no result as it stopped with an error, 2 runs: 1,458 to 2,841 s each on 16 vCPUs (Intel Xeon)."]}